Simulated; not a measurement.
{"material": "I4/mmm TiAl₃(001) on I4₁/amd Mg₂NF(001)", "family": "metals on semiconductors and insulators", "design": {"substrate": "Mg2NF", "film": "TiAl3", "fit": 1}, "method": "One abrupt interface between two stoichiometric slabs in vacuum, at 0 K, with the film strained to the substrate. Indices are on the axes of each space group's standard setting. Each crystal was relaxed beforehand in r²SCAN+rVV10 in VASP. The learned potential PET-MAD ranked its faces and endings, and with D3 chose the arrangement, and but for magnetic metals and some other magnets set the film's thinning and inner displacements and each slab's far face, which DFT holds as they are. r²SCAN+rVV10 in our DFT code (PAW, 480 eV, dipole correction) relaxed up to 6 Å on each side of the interface, and the same atoms of each slab alone, for up to three pairs of endings. The values are those of the pair with the highest work of separation less the cost of its two cuts, which is the potential's less what the bare slabs gain in DFT. Band edges are those of the unstrained bulk crystals in HSE06, plus any spin–orbit shift from r²SCAN in VASP, lined up by the atoms' potentials in each slab's middle, and followed to the interface along any field there.", "check_against_measurements": {"summary": "The barriers were compared with published measurements on 249 pairs, whatever face was measured and with a pair's two barriers related by its measured gap, and were 0.45 eV off for electrons and 0.53 for holes (root mean square), with the largest misses on wide gaps. Their differences between two substrates under one metal beat predicting none, though for electrons only narrowly without the gaps of over 5 eV, but those between two metals on one substrate didn't: they were 0.44 eV off against 0.38, though 70% of those measured at 0.2 eV or more had the right sign. The works were compared with those of 62 pairs, mostly from liquid drops on ceramics or glass and then raised by 28% (the median by which the solid metals' calculated surface energies exceed their liquids' measured surface tensions), and were 0.76 J/m² too high on average, most of all on nitrides, SiC and diamond, and their differences were worse than predicting none (1.04 against 0.54 J/m²). The dipole is unchecked. Where two metals' barriers were calculated to differ by 0.65 eV or more, the measured difference was typically a third of that, so a ranking of metals is the calculation's, and may not hold in real contacts. The 25 electron barriers that were calculated at 0.6 eV or less, with 1.5 eV or more for holes, were 0.5 eV too low on average. About a fifth of the library was added after this comparison: most of its magnets, ordered alloys and semimetals, every crystal of over 24 atoms, and those with Pr, Nd or a noble gas. Eleven electron barriers with those metals, seven of them Cr's, were then 0.77 eV off, or 0.43 without Cr on BN, which was 2.2 eV too low. Three more were stopped unfinished.", "properties": {"electron barrier": {"bar": "missed, with an error in a change of substrate of 0.63 eV, against a bar of 0.40 and 1.31 for predicting no change", "least_change_taken_as_resolved": "0.65 eV"}, "hole barrier": {"bar": "missed, with an error in a change of substrate of 0.80 eV, against a bar of 0.40 and 1.71 for predicting no change", "least_change_taken_as_resolved": "0.8 eV"}}, "failed": {"a barrier's change between two metals on one substrate": "an error of 0.44 eV, against a bar of 0.40 and 0.38 for predicting no change", "work of separation": "an error in a change of 1.04 J/m², against a bar of 0.45 and 0.54 for predicting no change"}}, "known_limit": "Against measurements of liquid metals on crystals with a gap, this method's works of separation did worse than predicting no change. They are those of ideal, clean faces, and can be many times the measured ones, above all on diamond, SiC and nitrides. Our DFT code often warns that a k-mesh, which is shifted off Γ, lacks the crystal's symmetry. For 107 bulk crystals with that warning, the HSE06 gaps were within 0.1 eV of VASP's. Its effect on the slabs is untested.", "warnings": ["Nothing tests how far the two crystals would react in time, or whether this interface could be grown. Other faces, endings or oxygen contents can give very different values."], "substrate": {"formula": "Mg2NF", "space_group": "I4_1/amd", "lattice_lengths_A": [4.156, 4.156, 9.986], "face": "(001)", "cells_in_the_ending": 1, "outer_planes_before_relaxing": "Mg, NF at 0.4 Å, Mg at 0.7 Å, Mg at 2.5 Å", "on_the_relaxed_bare_face": "each element's outermost atom lies at a depth of 0.0 Å for Mg, 0.1 Å for F and 0.3 Å for N", "hse06_gap_eV": 3.67, "r2scan_rvv10_gap_without_spin_orbit_coupling_eV": 2.93, "spin_orbit_coupling_included": false, "bare_ionisation_energy_eV": 4.92, "bare_electron_affinity_eV": 1.25}, "film": {"formula": "TiAl3", "space_group": "I4/mmm", "lattice_lengths_A": [3.816, 3.816, 8.548], "face": "(001)", "cells_in_the_ending": 1, "outer_planes_before_relaxing": "TiAl, Al₂ at 2.1 Å", "on_the_relaxed_bare_face": "each element's outermost atom lies at a depth of 0.0 Å for Al and 0.2 Å for Ti", "note": "The lattice lengths are the unstrained crystal's, and the bare levels the strained film's.", "bare_work_function_eV": 4.47}, "fit": "5 cells of TiAl₃(001) on 4 of Mg₂NF(001), with [2-10] along [100], in 69.1 Å² and 188 atoms; the film is strained by −2.6% and −2.6% in the plane and +1.0% along its normal", "values": {"electron_barrier_eV": 0.66, "hole_barrier_eV": 3.01, "work_of_separation_J_per_m2": 1.14, "shortest_distance_across_A": 2.08, "interface_dipole_eV": 2.55}, "standard_errors": {}, "definitions": {"electron_barrier_eV": "The substrate's conduction edge less the Fermi level.", "hole_barrier_eV": "The Fermi level less the substrate's valence edge.", "work_of_separation_J_per_m2": "The energy to part the interface into two relaxed slabs, with the film still strained.", "shortest_distance_across_A": "The shortest distance between an atom of the substrate and one of the film.", "interface_dipole_eV": "How far joining raises the film's levels against the substrate's, from where a common vacuum level puts them."}, "search": ["the learned potential PET-MAD, with D3's dispersion, relaxed 32 placings of 2 pairs of endings, and has a work of separation of 1.24 J/m² for this one", "Mg₂NF ends, before relaxing and in one cell of its face, in Mg, NF at 0.4 Å, Mg at 0.7 Å, Mg at 2.5 Å", "TiAl₃ ends, before relaxing and in one cell of its face, in TiAl, Al₂ at 2.1 Å"], "other_endings": ["in the same DFT with TiAl₃ ending in Al₂, TiAl at 2.1 Å, which ranks 0.21 J/m² behind: electron barrier 1.57 eV, hole barrier 2.10 eV, dipole +1.35 eV and work of separation 0.96 J/m², with a bare work function of 4.17 eV for TiAl₃ and Al–N nearest across (its joined cell's furthest atom, of Al, moved 0.81 Å; less sure, for the start of a reaction or of mixing)"], "bonding": "shortest distance across 2.08 Å (Ti–N, the film's atom first); contacts within 1.17 times their covalent radii and 0.7 Å of both atoms' shortest: Ti–N 5.8 per nm² at 2.08–2.18 Å, Ti–Mg 8.7 per nm² at 2.62–3.17 Å, Al–Mg 5.8 per nm² at 2.73–3.05 Å", "structure": {"cell_A": [[8.312, 0.0, 0.0], [0.0, 8.312, 0.0], [0.0, 0.0, 44.8]], "symbols": "Mg N F Mg Mg N F Mg Mg N F Mg Mg N F Mg Mg N F Mg Mg N F Mg Mg N F Mg Mg N F Mg Mg N F Mg Mg N F Mg Mg N F Mg Mg N F Mg Mg N F Mg Mg N F Mg Mg N F Mg Mg N F Mg Mg N F Mg Mg N F Mg Mg N F Mg Mg N F Mg Mg N F Mg Mg N F Mg Mg N F Mg Mg N F Mg Mg N F Mg Mg N F Mg Mg N F Mg Mg N F Mg Mg N F Mg Mg N F Mg Mg N F Mg Mg N F Mg Al Al Ti Al Al Al Ti Al Al Al Ti Al Al Al Ti Al Al Al Ti Al Al Al Ti Al Al Al Ti Al Al Al Ti Al Al Al Ti Al Al Al Ti Al Al Al Ti Al Al Al Ti Al Al Al Ti Al Al Al Ti Al Al Al Ti Al", "substrate_atoms": 128, "positions_from_the_learned_potential_A": [[2.07, 2.08, 6.94], [2.07, 4.16, 7.27], [4.15, 2.08, 7.0], [8.31, 8.31, 7.52], [2.08, 4.16, 9.36], [4.15, 4.16, 9.74], [2.08, 2.08, 9.8], [8.31, 2.08, 10.13], [4.16, 4.16, 11.87], [4.16, 2.08, 12.24], [2.08, 4.16, 12.24], [2.08, 2.08, 12.61], [4.16, 2.08, 14.37], [2.08, 2.08, 14.74], [4.16, 4.16, 14.74], [2.08, 0.0, 15.1], [2.08, 2.08, 16.86], [2.08, 4.16, 17.23], [4.16, 2.08, 17.23], [0.0, 0.0, 17.6], [2.08, 4.16, 19.36], [4.16, 4.16, 19.73], [2.08, 2.08, 19.73], [0.0, 2.08, 20.1], [4.16, 4.16, 21.86], [4.19, 2.07, 22.17], [2.06, 4.13, 22.41], [2.1, 2.0, 22.48], [4.24, 2.1, 24.26], [2.24, 1.99, 24.73], [0.01, 0.0, 24.73], [2.14, 8.22, 24.92], [2.07, 6.23, 6.94], [2.07, 0.0, 7.27], [4.15, 6.23, 7.0], [8.31, 4.15, 7.52], [2.08, 8.31, 9.36], [4.15, 8.31, 9.74], [2.08, 6.23, 9.8], [8.31, 6.23, 10.13], [4.16, 8.31, 11.87], [4.16, 6.23, 12.24], [2.08, 8.31, 12.24], [2.08, 6.23, 12.61], [4.16, 6.23, 14.37], [2.08, 6.23, 14.74], [4.16, 8.31, 14.74], [2.08, 4.16, 15.1], [2.08, 6.23, 16.86], [2.08, 8.31, 17.23], [4.16, 6.23, 17.23], [0.0, 4.16, 17.6], [2.08, 8.31, 19.36], [4.16, 8.31, 19.73], [2.08, 6.23, 19.73], [0.0, 6.23, 20.1], [4.16, 8.31, 21.86], [4.13, 6.24, 22.17], [2.07, 8.29, 22.38], [2.03, 6.23, 22.47], [4.07, 6.22, 24.27], [2.04, 6.1, 24.72], [0.01, 4.16, 24.14], [2.13, 4.02, 24.63], [6.23, 2.08, 6.94], [6.23, 4.16, 7.27], [8.31, 2.08, 7.0], [4.15, 8.31, 7.52], [6.23, 4.16, 9.36], [8.31, 4.16, 9.74], [6.23, 2.08, 9.8], [4.15, 2.08, 10.13], [8.31, 4.16, 11.87], [8.31, 2.08, 12.24], [6.23, 4.16, 12.24], [6.23, 2.08, 12.61], [8.31, 2.08, 14.37], [6.23, 2.08, 14.74], [8.31, 4.16, 14.74], [6.23, 0.0, 15.1], [6.23, 2.08, 16.86], [6.23, 4.16, 17.23], [8.31, 2.08, 17.23], [4.16, 0.0, 17.6], [6.23, 4.16, 19.36], [8.31, 4.16, 19.73], [6.23, 2.08, 19.73], [4.16, 2.08, 20.1], [0.0, 4.16, 21.92], [0.03, 2.04, 22.24], [6.25, 4.19, 22.41], [6.28, 2.08, 22.47], [0.06, 2.09, 24.47], [6.28, 2.22, 24.72], [4.16, 0.0, 24.18], [6.18, 0.1, 24.93], [6.23, 6.23, 6.94], [6.23, 0.0, 7.27], [8.31, 6.23, 7.0], [4.15, 4.15, 7.52], [6.23, 8.31, 9.36], [8.31, 8.31, 9.74], [6.23, 6.23, 9.8], [4.15, 6.23, 10.13], [8.31, 8.31, 11.87], [8.31, 6.23, 12.24], [6.23, 8.31, 12.24], [6.23, 6.23, 12.61], [8.31, 6.23, 14.37], [6.23, 6.23, 14.74], [8.31, 8.31, 14.74], [6.23, 4.16, 15.1], [6.23, 6.23, 16.86], [6.23, 8.31, 17.23], [8.31, 6.23, 17.23], [4.16, 4.16, 17.6], [6.23, 8.31, 19.36], [8.31, 8.31, 19.73], [6.23, 6.23, 19.73], [4.16, 6.23, 20.1], [0.0, 0.0, 21.84], [8.29, 6.27, 22.24], [6.25, 0.03, 22.37], [6.21, 6.31, 22.49], [8.26, 6.23, 24.47], [6.08, 6.33, 24.73], [4.16, 4.16, 24.01], [6.19, 4.3, 24.63], [1.66, 0.84, 37.86], [7.48, 1.67, 37.86], [0.0, 0.01, 35.78], [0.83, 2.5, 35.73], [7.48, 1.67, 33.61], [1.66, 0.84, 33.61], [0.82, 2.52, 31.46], [0.0, 0.01, 31.46], [1.61, 0.95, 29.3], [7.38, 1.62, 29.28], [2.02, 5.61, 26.73], [0.54, 2.95, 27.33], [3.32, 5.83, 37.86], [0.83, 6.66, 37.86], [1.67, 4.99, 35.78], [2.5, 7.49, 35.73], [0.83, 6.66, 33.61], [3.33, 5.82, 33.61], [2.51, 7.49, 31.48], [1.7, 5.01, 31.49], [3.41, 5.84, 29.26], [0.94, 6.71, 29.28], [2.81, 2.0, 26.75], [2.93, 7.81, 27.49], [6.65, 7.49, 37.86], [4.16, 0.01, 37.86], [4.99, 6.66, 35.78], [5.82, 0.84, 35.73], [4.16, 0.01, 33.61], [6.65, 7.49, 33.61], [5.81, 0.83, 31.47], [5.02, 6.62, 31.51], [6.71, 7.37, 29.3], [4.16, 0.0, 29.66], [6.31, 2.69, 26.73], [5.39, 0.51, 27.49], [8.31, 4.17, 37.86], [5.82, 5.0, 37.86], [6.65, 3.33, 35.78], [7.48, 5.83, 35.73], [5.82, 4.99, 33.61], [0.0, 4.16, 33.61], [7.5, 5.81, 31.46], [6.62, 3.31, 31.48], [0.0, 4.17, 29.58], [5.85, 4.92, 29.25], [0.0, 0.02, 27.25], [7.78, 5.37, 27.33], [4.99, 2.5, 37.86], [2.49, 3.33, 37.86], [3.33, 1.67, 35.78], [4.16, 4.16, 35.73], [2.5, 3.33, 33.61], [4.99, 2.5, 33.61], [4.16, 4.16, 31.43], [3.3, 1.71, 31.51], [4.9, 2.48, 29.27], [2.47, 3.41, 29.25], [5.49, 6.31, 26.77], [4.16, 4.15, 27.15]], "relaxed_positions_A": [[2.07, 2.08, 6.94], [2.07, 4.16, 7.27], [4.15, 2.08, 7.0], [8.31, 8.31, 7.52], [2.08, 4.16, 9.36], [4.15, 4.16, 9.74], [2.08, 2.08, 9.8], [8.31, 2.08, 10.13], [4.16, 4.16, 11.87], [4.16, 2.08, 12.24], [2.08, 4.16, 12.24], [2.08, 2.08, 12.61], [4.16, 2.08, 14.37], [2.08, 2.08, 14.74], [4.16, 4.16, 14.74], [2.08, 0.0, 15.1], [2.08, 2.08, 16.86], [2.08, 4.16, 17.23], [4.16, 2.08, 17.23], [0.0, 0.0, 17.6], [2.08, 4.16, 19.36], [4.16, 4.16, 19.73], [2.08, 2.08, 19.73], [0.0, 2.08, 20.1], [4.16, 4.16, 21.9], [4.19, 2.07, 22.17], [2.06, 4.13, 22.39], [2.11, 2.0, 22.55], [4.24, 2.09, 24.3], [2.23, 1.97, 24.73], [0.0, 0.0, 24.75], [2.14, 8.21, 25.0], [2.07, 6.23, 6.94], [2.07, 0.0, 7.27], [4.15, 6.23, 7.0], [8.31, 4.15, 7.52], [2.08, 8.31, 9.36], [4.15, 8.31, 9.74], [2.08, 6.23, 9.8], [8.31, 6.23, 10.13], [4.16, 8.31, 11.87], [4.16, 6.23, 12.24], [2.08, 8.31, 12.24], [2.08, 6.23, 12.61], [4.16, 6.23, 14.37], [2.08, 6.23, 14.74], [4.16, 8.31, 14.74], [2.08, 4.16, 15.1], [2.08, 6.23, 16.86], [2.08, 8.31, 17.23], [4.16, 6.23, 17.23], [0.0, 4.16, 17.6], [2.08, 8.31, 19.36], [4.16, 8.31, 19.73], [2.08, 6.23, 19.73], [0.0, 6.23, 20.1], [4.16, 8.31, 21.9], [4.12, 6.24, 22.17], [2.07, 8.28, 22.31], [2.03, 6.23, 22.54], [4.07, 6.23, 24.3], [2.03, 6.1, 24.74], [0.0, 4.16, 24.15], [2.13, 4.01, 24.72], [6.23, 2.08, 6.94], [6.23, 4.16, 7.27], [8.31, 2.08, 7.0], [4.15, 8.31, 7.52], [6.23, 4.16, 9.36], [8.31, 4.16, 9.74], [6.23, 2.08, 9.8], [4.15, 2.08, 10.13], [8.31, 4.16, 11.87], [8.31, 2.08, 12.24], [6.23, 4.16, 12.24], [6.23, 2.08, 12.61], [8.31, 2.08, 14.37], [6.23, 2.08, 14.74], [8.31, 4.16, 14.74], [6.23, 0.0, 15.1], [6.23, 2.08, 16.86], [6.23, 4.16, 17.23], [8.31, 2.08, 17.23], [4.16, 0.0, 17.6], [6.23, 4.16, 19.36], [8.31, 4.16, 19.73], [6.23, 2.08, 19.73], [4.16, 2.08, 20.1], [0.0, 4.16, 21.96], [0.03, 2.04, 22.24], [6.25, 4.19, 22.39], [6.28, 2.09, 22.54], [0.06, 2.08, 24.5], [6.28, 2.21, 24.74], [4.16, 0.0, 24.16], [6.18, 0.1, 25.0], [6.23, 6.23, 6.94], [6.23, 0.0, 7.27], [8.31, 6.23, 7.0], [4.15, 4.15, 7.52], [6.23, 8.31, 9.36], [8.31, 8.31, 9.74], [6.23, 6.23, 9.8], [4.15, 6.23, 10.13], [8.31, 8.31, 11.87], [8.31, 6.23, 12.24], [6.23, 8.31, 12.24], [6.23, 6.23, 12.61], [8.31, 6.23, 14.37], [6.23, 6.23, 14.74], [8.31, 8.31, 14.74], [6.23, 4.16, 15.1], [6.23, 6.23, 16.86], [6.23, 8.31, 17.23], [8.31, 6.23, 17.23], [4.16, 4.16, 17.6], [6.23, 8.31, 19.36], [8.31, 8.31, 19.73], [6.23, 6.23, 19.73], [4.16, 6.23, 20.1], [0.0, 0.0, 21.85], [8.28, 6.27, 22.24], [6.25, 0.03, 22.31], [6.21, 6.31, 22.55], [8.25, 6.23, 24.5], [6.09, 6.34, 24.73], [4.16, 4.16, 24.04], [6.18, 4.3, 24.73], [1.66, 0.84, 37.97], [7.48, 1.67, 37.97], [0.0, 0.0, 35.88], [0.83, 2.5, 35.84], [7.48, 1.66, 33.72], [1.66, 0.83, 33.72], [0.82, 2.52, 31.56], [0.0, 0.0, 31.53], [1.6, 0.94, 29.4], [7.39, 1.62, 29.37], [2.0, 5.64, 26.77], [0.56, 2.97, 27.38], [3.32, 5.82, 37.97], [0.83, 6.66, 37.97], [1.66, 4.99, 35.88], [2.49, 7.48, 35.84], [0.83, 6.65, 33.72], [3.33, 5.82, 33.72], [2.51, 7.48, 31.58], [1.69, 5.01, 31.57], [3.42, 5.84, 29.36], [0.93, 6.7, 29.37], [2.82, 1.99, 26.81], [2.93, 7.79, 27.57], [6.65, 7.49, 37.97], [4.15, 0.01, 37.97], [4.99, 6.65, 35.88], [5.82, 0.83, 35.84], [4.16, 0.0, 33.72], [6.65, 7.48, 33.72], [5.8, 0.83, 31.58], [5.02, 6.62, 31.6], [6.71, 7.37, 29.4], [4.16, 0.0, 29.75], [6.32, 2.68, 26.77], [5.38, 0.52, 27.57], [8.31, 4.16, 37.97], [5.82, 4.99, 37.97], [6.65, 3.33, 35.88], [7.48, 5.82, 35.84], [5.82, 4.99, 33.72], [0.0, 4.16, 33.72], [7.49, 5.8, 31.56], [6.62, 3.31, 31.57], [0.0, 4.16, 29.65], [5.85, 4.91, 29.33], [0.0, 0.0, 27.33], [7.75, 5.35, 27.38], [4.99, 2.5, 37.97], [2.49, 3.33, 37.97], [3.33, 1.67, 35.88], [4.16, 4.16, 35.84], [2.49, 3.33, 33.72], [4.99, 2.5, 33.72], [4.16, 4.16, 31.54], [3.3, 1.7, 31.6], [4.9, 2.48, 29.36], [2.47, 3.41, 29.33], [5.49, 6.33, 26.82], [4.16, 4.16, 27.24]], "largest_force_eV_per_A": 0.022}, "run_times": ["structure search with the learned potential PET-MAD and D3 (188 atoms): 254 s on 16 vCPUs (AMD EPYC).", "r²SCAN+rVV10 potentials and edges of a bulk crystal in our DFT code (8 atoms): 4 s on 16 vCPUs (AMD EPYC).", "HSE06 band edges of a bulk crystal in our DFT code (8 atoms): 4 s on 16 vCPUs (AMD EPYC).", "r²SCAN+rVV10 relaxation of a slab in our DFT code, 5 runs (60 to 188 atoms): 36 to 519 s each on 16 vCPUs (AMD EPYC, Intel Xeon).", "r²SCAN+rVV10 single point of a slab in our DFT code, 5 runs (60 to 188 atoms): 20 to 534 s each on 16 vCPUs (AMD EPYC, Intel Xeon)."]}